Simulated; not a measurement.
{"reaction": "SiF4 + AlH3 → SiHF3 + AlH2F", "what": "Exchange of ligands in the gas: F on Si changes places with H on the Al of AlH3.", "about": "One reaction of two uncharged molecules in the gas. The first is a precursor for atomic layer or chemical vapour deposition, a fragment of one or the product of its earlier exchanges, and the other a co-reactant, etchant, by-product or radical that it may meet. Such reactions run where doses overlap, and are only analogues of those on a surface. The reaction was listed by rule, so the same pair may react faster in another way, and its molecules may never have been made. Each is taken as a monomer, though some, such as BH3 and many of Al's, dimerise. Formulas show which atoms are joined, and no multiple bonds.", "method": {"program": "PySCF 2.15.1, in Gaussian basis sets with density fitting. Elements beyond Kr have scalar-relativistic core potentials, and lighter ones no relativity.", "search": "The learned potential OrbMol-v2 searched each molecule's shapes, conformers and spins. It sought the path from random guesses with the bonds half made, and by drawing the free molecules together, and followed each saddle down on both sides. Isomers of one complex are taken to interconvert freely.", "structures": "The lowest few forms of each molecule and the lowest path's saddles were relaxed in ωB97X-D3(BJ), in def2-TZVP with def2-SVP on C and H. So were that path's intermediates, and the reactants' complex and the deepest one where the potential binds them by over 34 kJ/mol, in one whole spin. That functional also gave the harmonic vibrations (by finite differences), the dipoles, the Mayer bond orders and the Hirshfeld charges, whose free atoms are spherical, spin-restricted Hartree–Fock ones.", "energies": "Single points on those structures in def2-TZVPD, with no counterpoise correction. ωB97M-V is the main method, and each molecule has the spin that is lowest in it. Open shells are unrestricted, and so is a singlet saddle, pair's complex or molecule with a partly filled d shell, where ωB97X-D3(BJ) finds that lower. Those states were tested for stability only in that functional, from which the others start. The d⁰ molecules of Cr, Ru and Os were tested too, unless a doubt says otherwise, but are taken as open shells only where all four functionals prefer that by 8 kJ/mol or more, since exact exchange favours it. Other singlet molecules are restricted and untested. r²SCAN has no exact exchange, and usually puts barriers too low. Spin–orbit coupling is left out, but for the levels of free O, OH and halogen atoms, which are from separate first-order PBE0 runs in our DFT code.", "CCSD(T)": "On restricted Hartree–Fock orbitals with a frozen core, in def2-TZVPP, plus MP2's change on going to def2-QZVPP. It isn't extrapolated to a complete basis. Transition metals' outer s and p shells, and the d shells of Ga to Br and In to I, are correlated in these valence bases with no counterpoise correction, which overbinds their saddles and complexes (by up to 26 kJ/mol, or 39%, in a few tests in MP2).", "thermal_terms": "Ideal gases at 1 bar, of rigid rotors with unscaled harmonic vibrations, each in one conformer. The entropy of modes under about 100 cm⁻¹ is damped by Grimme's formula. All the methods share these terms.", "rates": "Transition-state theory from the free reactants over each saddle, with Eckart's tunnelling. That is in series with their meeting, as hard spheres 5 Å across, and with the products' parting, by detailed balance with such a meeting (or for a single product, with its falling apart at kT/h). They're forward rates, in the limit of high pressure, with any complex in a steady state. An error of 10 kJ/mol changes one eightfold at 300 °C. The shared entropies' error can be tenfold too, and isn't in the spread."}, "known_errors": ["Against measurements on small molecules, ωB97M-V missed three of our five marks. Its reaction enthalpies are off by 7 kJ/mol on average (8%) in 27 cases with no transition metal, which passed, and by 20 (24%) in 14 with one, which missed. Its 16 rates of abstraction are off threefold on average, which passed. Its 12 other rates are off twentyfold, and their changes between like cases by 106%, which missed. The worst are its only two of transition metals: Ti(NMe2)4 with NH3 is ten million times too slow, for no known reason, and Fe(CO)4 with H2, which changes spin, 20,000 times too fast. Its 20 activation energies are off by 7 kJ/mol (42%), which missed. In that order CCSD(T), which lacks that Ti case, is off by 6%, 16%, elevenfold, eightfold and 21%. Four more cases have no calculated rate. Nearly all the rates are of silanes and germanes, and none is of Mo, W, Ru, Rh or Ir, nor of an exchange between centres, a silylation, an addition to an oxo or a transfer of O.", "In 47 random cases with a rate, most of them small, a separate search from other random starts gave one over ten times higher in 1 (2%), by 300,000 times, and over ten times lower in 2.", "DFT refines only the potential's lowest saddle for a stage, unless that fails. "], "molecules": {"SiF4": {"spin": "singlet", "reacting_bonds": ["Si–F 1.57 Å, order 1.20"], "charges_e": ["Si +0.69"], "dipole_D": 0.0, "symmetry_number": 12}, "AlH3": {"spin": "singlet", "reacting_bonds": ["Al–H 1.59 Å, order 0.95"], "charges_e": ["Al +0.49"], "dipole_D": 0.0, "symmetry_number": 6}, "SiHF3": {"spin": "singlet", "reacting_bonds": ["Si–H 1.46 Å, order 0.97"], "charges_e": ["Si +0.61"], "dipole_D": 1.33, "symmetry_number": 3}, "AlH2F": {"spin": "singlet", "reacting_bonds": ["Al–F 1.66 Å, order 1.08"], "charges_e": ["Al +0.61"], "dipole_D": 1.37, "symmetry_number": 2}}, "reaction_enthalpy_at_298_K_kJ_mol": {"ωB97M-V": -44.6, "PW6B95-D3(BJ)": -45.9, "PBE0-D3(BJ)": -44.4, "r²SCAN-D4": -43.0, "CCSD(T)": -43.8, "range": "2.9 kJ/mol, 7% of their mean size", "signs": "agree"}, "of_which_zero_point_kJ_mol": 5.9, "reaction_entropy_at_298_K_J_mol_K": 28.0, "ωB97M-V_reaction_free_energy_at_1_bar_kJ_mol": {"100 °C": -55.1, "200 °C": -57.7, "300 °C": -60.3, "400 °C": -62.9}, "paths": [{"whole_spin": "singlet", "tries": 192, "path": "The lowest found. A lower one may exist.", "stages": [{"saddle_between": "the reactants' complex and the products' complex, by descents in DFT", "imaginary_mode_cm-1": "108i", "enthalpy_over_the_free_reactants_at_298_K_kJ_mol": {"ωB97M-V": -7.9, "PW6B95-D3(BJ)": -14.6, "PBE0-D3(BJ)": -12.3, "r²SCAN-D4": -17.3, "CCSD(T)": -1.3, "range": "16.0 kJ/mol, 150% of their mean size", "signs": "too near zero to tell"}, "of_which_zero_point_kJ_mol": 13.3, "entropy_at_298_K_J_mol_K": -137.6, "parting": ["Si–F 1.80 Å, order 0.63", "Al–H 1.73 Å, order 0.44"], "forming": ["Si–H 1.64 Å, order 0.52", "Al–F 1.83 Å, order 0.56"], "other_bonds_between_the_two": ["Si–Al 2.72 Å, order 0.20"], "charge_on_the_first_reactants_atoms_e": -0.13, "structure_Å": "F 0.00 0.00 0.00; Si 0.04 1.59 -0.08; F -0.39 2.14 -1.50; F 1.63 1.75 -0.01; F -0.06 3.06 0.95; Al -1.80 2.85 1.47; H -2.75 3.82 0.70; H -1.48 1.46 0.51; H -1.84 2.41 2.98"}], "lowest_complexes_found": [{"what": "the products' complex", "enthalpy_over_the_free_reactants_at_298_K_kJ_mol": {"ωB97M-V": -84.0, "PW6B95-D3(BJ)": -85.4, "PBE0-D3(BJ)": -79.7, "r²SCAN-D4": -85.3, "range": "5.7 kJ/mol, 7% of their mean size", "signs": "agree"}, "entropy_at_298_K_J_mol_K": -112.7, "parting": ["Si–F 2.57 Å, order 0.11", "Al–H 3.52 Å, order 0.00"], "forming": ["Si–H 1.45 Å, order 0.98", "Al–F 1.70 Å, order 0.90"], "other_bonds_between_the_two": ["F–Al 2.04 Å, order 0.30"], "charge_on_the_first_reactants_atoms_e": -0.11}]}], "rates": {"°C": [100, 200, 300, 400], "log10_rate_constant_cm3_per_molecule_and_s": {"ωB97M-V": [-12.5, -12.6, -12.6, -12.6], "PW6B95-D3(BJ)": [-11.6, -11.8, -12.0, -12.0], "PBE0-D3(BJ)": [-11.9, -12.1, -12.2, -12.2], "r²SCAN-D4": [-11.2, -11.5, -11.7, -11.8], "CCSD(T)": [-13.4, -13.3, -13.2, -13.1], "range": [2.2, 1.8, 1.5, 1.3]}, "ωB97M-V_log10_chance_per_collision": [-3.2, -3.3, -3.3, -3.4], "ωB97M-V_limited_at_300_°C_by": "a saddle", "ωB97M-V_tunnelling_factor_at_the_highest_saddle": [1.0, 1.0, 1.0, 1.0]}, "doubts": ["Some of these results are doubtful; see the notes after them."], "notes_on_the_results": {"doubts": ["Its highest saddle lies below the free reactants in electronic energy, where transition-state theory overstates the rate. No barrier was sought on the way into the complex before it."]}, "run_times": ["search over shapes, conformers and spins, with the learned potential OrbMol-v2, 4 runs (4 to 5 atoms): 10 to 18 s each on 4 vCPUs (AMD EPYC, Intel Xeon).", "ωB97X-D3(BJ) relaxations and vibrations, and single points in four functionals, in PySCF (5 atoms): 58 s on 8 vCPUs (AMD EPYC).", "ωB97X-D3(BJ) relaxations and vibrations, and single points in four functionals, in PySCF, 3 runs (4 to 5 atoms): 15 to 61 s each on 4 vCPUs (AMD EPYC).", "search for a reaction's path, with the learned potential OrbMol-v2, 2 runs (9 atoms): 189 to 275 s each on 16 vCPUs (AMD EPYC).", "ωB97X-D3(BJ) saddle search and vibrations, and single points in four functionals, in PySCF (9 atoms): 665 s on 8 vCPUs (Intel Xeon).", "ωB97X-D3(BJ) relaxation of a complex, its vibrations, and single points in four functionals, in PySCF (9 atoms): 240 s on 8 vCPUs (AMD EPYC).", "CCSD(T) in a triple-zeta basis, and MP2 in that and a quadruple-zeta one, in PySCF, 2 runs (5 to 9 atoms): 86 to 525 s each on 8 vCPUs (AMD EPYC).", "CCSD(T) in a triple-zeta basis, and MP2 in that and a quadruple-zeta one, in PySCF, 3 runs (4 to 5 atoms): 7 to 62 s each on 4 vCPUs (AMD EPYC)."]}